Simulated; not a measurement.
{"property": "energy of slip along a plane", "host": "CoAl", "host_structure": "B2", "slip": "slip by 1/2[1 1 -1] on (1 1 2)", "series": ["The slip by 1/2[1 1 -1] on (1 1 2) in B2 crystals", "Slip in B2 CoAl"], "definition": "It's the generalised stacking-fault energy: the excess over the perfect crystal, for each unit of area, as the crystal above a plane slips on that below. Its highest value is the unstable fault energy, and isn't a dislocation's Peierls barrier. On the straight path the atoms and the cell relax only along the normal. No atom relaxes along the vector, and the plane keeps its smallest cell, so a lower route may exist.", "method": "r²SCAN, with plane waves and PAW, in a leaning periodic cell of 38 atoms with no vacuum, and one slip plane in its 22 Å. The learned potential PET-MAD mapped 99 shifts, up to 0.9 Å to either side of the straight path. It found no route over 4% lower, and r²SCAN's top fell by under 2% when it was shaken and freed sideways. The plane waves faded out smoothly about a cutoff of 510 eV, with Gaussian smearing of 0.2 eV, and energies are taken to zero width. It was relaxed on 8×7×2 (generalised) k-points, and its energy is on 14×12×2 (generalised). r²SCAN gives the perfect crystal a moment of up to 0.16 μB an atom, though it isn't a magnet, so every run was without spin. PBEsol, RPBE and LDA repeated the highest points and the end as single points on r²SCAN's structures, at 390, 390 and 390 eV. The structures were scaled by 1.000 for PBEsol, 1.018 for RPBE and 0.989 for LDA, which brings the pure host to that functional's own volume. There is no spin–orbit coupling, and no vibration or temperature. Neighbours are listed out to 2.98 Å, or to 1.22 times the nearest one's distance if that is more.", "known_errors": "The energy of slip hasn't been checked against measurements. Cells half as long again moved six curves' tops by 0.3% on average. A search on a wider grid, with about four times the points, found no lower unbroken path for any of 20 curves drawn at random.", "geometry_r2SCAN": {"vector_in_the_printed_cells_ang": [0.0, -2.445, 0.0], "its_length_ang": 2.445, "gap_between_the_atomic_planes_ang": 1.153}, "straight_path": {"highest_energy_mJ_per_m2": {"r2SCAN": 1667, "PBEsol": 1433, "RPBE": 1281, "LDA": 1488}, "agreement": "The methods agree on the sign. They span 386, or 26% of their mean size.", "its_share_of_the_vector": 0.52, "steepest_slope_r2SCAN_GPa": 22.01, "curve_r2SCAN": {"share_of_the_vector": [0.1, 0.2, 0.3, 0.4, 0.5, 0.52, 0.6, 0.7, 0.8, 0.9, 1.0], "energy_mJ_per_m2": [206, 697, 1205, 1541, 1665, 1667, 1633, 1562, 1539, 1582, 1663], "restoring_stress_GPa": [15.66, 21.96, 18.09, 9.36, 1.0, -0.17, -2.67, -2.37, 0.34, 2.57, 3.42], "expansion_along_the_normal_ang": [0.0, 0.06, 0.13, 0.19, 0.23, 0.24, 0.25, 0.26, 0.25, 0.22, 0.18], "shortest_distance_across_the_plane_ang": ["Al–Co 2.39", "Al–Co 2.38", "Al–Co 2.40", "Co–Al 2.43", "Co–Al 2.46", "Co–Al 2.47", "Al–Co 2.50", "Co–Co 2.52", "Co–Co 2.53", "Co–Co 2.55", "Co–Co 2.52"]}, "at_the_highest_point_r2SCAN": {"on_the_coarser_mesh_mJ_per_m2": 1667, "nearest_inequivalent_atoms": [{"element": "Co", "height_ang": -1.83, "neighbours_ang": "1 Al at 2.424, 2 Al at 2.432, 4 Al at 2.443, 1 Co at 2.547, 2 Co at 2.820, 1 Co at 2.826, 2 Co at 2.845", "bader_charge_e": -1.9}, {"element": "Al", "height_ang": -1.83, "neighbours_ang": "4 Co at 2.444, 1 Co at 2.451, 2 Co at 2.469, 1 Al at 2.605, 1 Al at 2.808, 2 Al at 2.813, 2 Al at 2.818", "bader_charge_e": 2.0}, {"element": "Al", "height_ang": -0.69, "neighbours_ang": "1 Co at 2.427, 2 Co at 2.441, 2 Co at 2.446, 2 Co at 2.469, 1 Al at 2.605, 1 Al at 2.792, 2 Al at 2.818", "bader_charge_e": 1.91}, {"element": "Co", "height_ang": -0.63, "neighbours_ang": "2 Al at 2.446, 5 Al at 2.469, 1 Co at 2.547, 2 Co at 2.845, 1 Co at 2.859", "bader_charge_e": -2.0}, {"element": "Co", "height_ang": 0.69, "neighbours_ang": "2 Al at 2.446, 5 Al at 2.469, 1 Co at 2.547, 2 Co at 2.845, 1 Co at 2.859", "bader_charge_e": -2.0}, {"element": "Al", "height_ang": 0.75, "neighbours_ang": "1 Co at 2.427, 2 Co at 2.441, 2 Co at 2.446, 2 Co at 2.469, 1 Al at 2.605, 1 Al at 2.792, 2 Al at 2.818", "bader_charge_e": 1.91}], "cell_ang": [[3.993, 0.0, 0.0], [0.0, 4.89, 0.0], [-1.996, 1.989, 22.14]], "atoms_ang": ["Co 1.996 3.260 0.450", "Al 1.996 0.815 0.451", "Co 0.000 1.630 1.602", "Al 0.000 4.075 1.603", "Co 1.996 4.890 2.754", "Al 1.996 2.445 2.757", "Co 0.000 3.260 3.906", "Al 0.000 0.815 3.907", "Co 1.996 1.630 5.059", "Al 1.996 4.075 5.062", "Co 0.000 4.890 6.196", "Al 0.000 2.445 6.222", "Co 1.996 3.260 7.361", "Al 1.996 0.815 7.381", "Co 0.000 1.630 8.504", "Al 0.000 4.075 8.508", "Co 1.996 4.890 9.710", "Al 1.996 2.445 9.647", "Co 0.000 1.989 11.026", "Al 0.000 4.434 11.088", "Co 1.996 5.249 12.231", "Al 1.996 2.804 12.228", "Co 0.000 3.619 13.374", "Al 0.000 6.064 13.354", "Co 1.996 1.989 14.540", "Al 1.996 4.434 14.514", "Co 0.000 5.249 15.676", "Al 0.000 2.804 15.673", "Co 1.996 3.619 16.830", "Al 1.996 6.064 16.828", "Co 0.000 1.989 17.981", "Al 0.000 4.434 17.979", "Co 1.996 5.249 19.133", "Al 1.996 2.804 19.132", "Co 0.000 3.619 20.285", "Al 0.000 6.064 20.285", "Co 1.996 1.989 21.438", "Al 1.996 4.434 21.438"]}}, "straight_path's_end": "It still bears a restoring stress of +3.4 GPa in r²SCAN, so it isn't at a minimum, and its energy would fall if it relaxed along the vector.", "energy_at_the_straight_path's_end_mJ_per_m2": {"r2SCAN": 1663, "PBEsol": 1486, "RPBE": 1348, "LDA": 1572}, "perfect_crystal_r2SCAN": {"space_group": "Pm-3m (221)", "unstrained_cell_to_which_the_indices_refer": {"a_ang": 2.823, "b_ang": 2.823, "c_ang": 2.823, "alpha": 90.0, "beta": 90.0, "gamma": 90.0}, "bulk_modulus_at_fixed_shape_and_sites_GPa": 198, "atoms": [{"element": "Co", "neighbours_ang": "8 Al at 2.445, 6 Co at 2.823", "bader_charge_e": -2.12}, {"element": "Al", "neighbours_ang": "8 Co at 2.445, 6 Al at 2.823", "bader_charge_e": 2.12}]}, "run_times": ["r²SCAN relaxation of the perfect crystal, in the DFT code (2 atoms): 21 s on 8 vCPUs (AMD EPYC).", "a search of paths of slip on the learned potential PET-MAD (22 atoms): 21 s on 16 vCPUs (Intel Xeon).", "r²SCAN single points of the perfect crystal, in the DFT code (38 atoms): 130 s on 8 vCPUs (AMD EPYC).", "r²SCAN relaxations and single points along a slip, in the DFT code, 12 runs (38 atoms): 128 to 236 s each on 16 vCPUs (AMD EPYC).", "PBEsol search for the perfect crystal's volume, in the DFT code (2 atoms): 4 s on 8 vCPUs (AMD EPYC).", "PBEsol single points on r²SCAN's structures, in the DFT code (38 atoms): 47 s on 16 vCPUs (AMD EPYC).", "RPBE search for the perfect crystal's volume, in the DFT code (2 atoms): 7 s on 8 vCPUs (AMD EPYC).", "RPBE single points on r²SCAN's structures, in the DFT code (38 atoms): 55 s on 16 vCPUs (AMD EPYC).", "LDA search for the perfect crystal's volume, in the DFT code (2 atoms): 5 s on 8 vCPUs (AMD EPYC).", "LDA single points on r²SCAN's structures, in the DFT code (38 atoms): 45 s on 16 vCPUs (AMD EPYC)."]}